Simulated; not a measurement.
{"material": "P6₃/mmc Nb₂GaC(0001) on Pmn2₁ Cu₂MgSiSe₄(110)", "family": "metals on semiconductors and insulators", "design": {"substrate": "Cu2MgSiSe4", "film": "Nb2GaC", "fit": 1}, "method": "One abrupt interface between two stoichiometric slabs in vacuum, at 0 K, with the film strained to the substrate. Indices are on the axes of each space group's standard setting. Each crystal was relaxed beforehand in r²SCAN+rVV10 in VASP. The learned potential PET-MAD ranked its faces and endings, and with D3 chose the arrangement, and but for magnetic metals and some other magnets set the film's thinning and inner displacements and each slab's far face, which DFT holds as they are. r²SCAN+rVV10 in our DFT code (PAW, 480 eV, dipole correction) relaxed up to 6 Å on each side of the interface, and the same atoms of each slab alone, for up to three pairs of endings. The values are those of the pair with the highest work of separation less the cost of its two cuts, which is the potential's less what the bare slabs gain in DFT. Band edges are those of the unstrained bulk crystals in HSE06, plus any spin–orbit shift from r²SCAN in VASP, lined up by the atoms' potentials in each slab's middle, and followed to the interface along any field there.", "check_against_measurements": {"summary": "The barriers were compared with published measurements on 249 pairs, whatever face was measured and with a pair's two barriers related by its measured gap, and were 0.45 eV off for electrons and 0.53 for holes (root mean square), with the largest misses on wide gaps. Their differences between two substrates under one metal beat predicting none, though for electrons only narrowly without the gaps of over 5 eV, but those between two metals on one substrate didn't: they were 0.44 eV off against 0.38, though 70% of those measured at 0.2 eV or more had the right sign. The works were compared with those of 62 pairs, mostly from liquid drops on ceramics or glass and then raised by 28% (the median by which the solid metals' calculated surface energies exceed their liquids' measured surface tensions), and were 0.76 J/m² too high on average, most of all on nitrides, SiC and diamond, and their differences were worse than predicting none (1.04 against 0.54 J/m²). The dipole is unchecked. Where two metals' barriers were calculated to differ by 0.65 eV or more, the measured difference was typically a third of that, so a ranking of metals is the calculation's, and may not hold in real contacts. The 25 electron barriers that were calculated at 0.6 eV or less, with 1.5 eV or more for holes, were 0.5 eV too low on average. About a fifth of the library was added after this comparison: most of its magnets, ordered alloys and semimetals, every crystal of over 24 atoms, and those with Pr, Nd or a noble gas. Eleven electron barriers with those metals, seven of them Cr's, were then 0.77 eV off, or 0.43 without Cr on BN, which was 2.2 eV too low. Three more were stopped unfinished.", "properties": {"electron barrier": {"bar": "missed, with an error in a change of substrate of 0.63 eV, against a bar of 0.40 and 1.31 for predicting no change", "least_change_taken_as_resolved": "0.65 eV"}, "hole barrier": {"bar": "missed, with an error in a change of substrate of 0.80 eV, against a bar of 0.40 and 1.71 for predicting no change", "least_change_taken_as_resolved": "0.8 eV"}}, "failed": {"a barrier's change between two metals on one substrate": "an error of 0.44 eV, against a bar of 0.40 and 0.38 for predicting no change", "work of separation": "an error in a change of 1.04 J/m², against a bar of 0.45 and 0.54 for predicting no change"}}, "known_limit": "Against measurements of liquid metals on crystals with a gap, this method's works of separation did worse than predicting no change. They are those of ideal, clean faces, and can be many times the measured ones, above all on diamond, SiC and nitrides.", "warnings": ["Nothing tests how far the two crystals would react in time, or whether this interface could be grown. Other faces, endings or oxygen contents can give very different values."], "caution": "Some of these results are doubtful; see the notes after them.", "substrate": {"formula": "Cu2MgSiSe4", "space_group": "Pmn2_1", "lattice_lengths_A": [7.916, 6.763, 6.495], "face": "(110)", "cells_in_the_ending": 1, "outer_planes_before_relaxing": "MgSe, CuSe at 0.4 Å, CuSe at 1.3 Å, SiSe at 1.8 Å", "on_the_relaxed_bare_face": "each element's outermost atom lies at a depth of 0.0 Å for Se, 1.0 Å for Cu, 1.0 Å for Mg and 1.7 Å for Si", "hse06_gap_eV": 2.12, "r2scan_rvv10_gap_without_spin_orbit_coupling_eV": 1.35, "spin_orbit_coupling_included": true, "bare_ionisation_energy_eV": 5.66, "bare_electron_affinity_eV": 3.54}, "film": {"formula": "Nb2GaC", "space_group": "P6_3/mmc", "lattice_lengths_A": [3.126, 3.126, 13.54], "face": "(0001)", "cells_in_the_ending": 1, "outer_planes_before_relaxing": "Nb, C at 1.2 Å, Nb at 2.5 Å", "on_the_relaxed_bare_face": "each element's outermost atom lies at a depth of 0.0 Å for Nb, 1.2 Å for C and 4.6 Å for Ga", "note": "The lattice lengths are the unstrained crystal's, and the bare levels the strained film's.", "bare_work_function_eV": 4.76}, "fit": "8 cells of Nb₂GaC(0001) on 1 of Cu₂MgSiSe₄(110), with [11-20] along [001], in 67.6 Å² and 144 atoms; the film is strained by +3.9% and −3.9% in the plane and +0.1% along its normal", "values": {"electron_barrier_eV": 0.7, "hole_barrier_eV": 1.41, "work_of_separation_J_per_m2": 2.53, "shortest_distance_across_A": 2.56, "interface_dipole_eV": 0.52}, "standard_errors": {}, "definitions": {"electron_barrier_eV": "The substrate's conduction edge less the Fermi level.", "hole_barrier_eV": "The Fermi level less the substrate's valence edge.", "work_of_separation_J_per_m2": "The energy to part the interface into two relaxed slabs, with the film still strained.", "shortest_distance_across_A": "The shortest distance between an atom of the substrate and one of the film.", "interface_dipole_eV": "How far joining raises the film's levels against the substrate's, from where a common vacuum level puts them."}, "search": ["the learned potential PET-MAD, with D3's dispersion, relaxed 32 placings of 2 pairs of endings, and has a work of separation of 2.87 J/m² for this one", "Cu₂MgSiSe₄ ends, before relaxing and in one cell of its face, in MgSe, CuSe at 0.4 Å, CuSe at 1.3 Å, SiSe at 1.8 Å", "Nb₂GaC ends, before relaxing and in one cell of its face, in Nb, C at 1.2 Å, Nb at 2.5 Å"], "other_endings": [], "bonding": "shortest distance across 2.56 Å (Nb–Si, the film's atom first); contacts within 1.17 times their covalent radii and 0.7 Å of both atoms' shortest: Nb–Si 4.4 per nm² at 2.56–2.86 Å, Nb–Se 17.7 per nm² at 2.57–2.84 Å, Nb–Cu 10.4 per nm² at 2.61–3.25 Å, Nb–Mg 1.5 per nm² at 3.37 Å", "structure": {"cell_A": [[6.495, 0.0, 0.0], [0.0, 10.411, 0.0], [0.0, 0.0, 51.2]], "symbols": "Mg Se Cu Se Cu Se Si Se Se Si Se Cu Se Cu Se Mg Mg Se Cu Se Cu Se Si Se Se Si Se Cu Se Cu Se Mg Mg Se Cu Se Cu Se Si Se Se Si Se Cu Se Cu Se Mg Mg Se Cu Se Cu Se Si Se Se Si Se Cu Se Cu Se Mg Mg Se Cu Se Cu Se Si Se Se Si Se Cu Se Cu Se Mg Ga Nb C Nb Ga Nb C Nb Ga Nb C Nb Ga Nb C Nb Ga Nb C Nb Ga Nb C Nb Ga Nb C Nb Ga Nb C Nb Ga Nb C Nb Ga Nb C Nb Ga Nb C Nb Ga Nb C Nb Ga Nb C Nb Ga Nb C Nb Ga Nb C Nb Ga Nb C Nb", "substrate_atoms": 80, "positions_from_the_learned_potential_A": [[6.12, 7.32, 7.64], [3.87, 6.82, 6.61], [3.12, 8.77, 7.67], [0.9, 9.46, 7.18], [6.1, 3.32, 8.57], [3.95, 3.35, 7.76], [3.26, 5.42, 8.31], [0.95, 5.29, 8.36], [4.3, 10.22, 9.09], [0.1, 10.11, 9.2], [0.98, 1.76, 9.61], [3.43, 2.02, 9.64], [4.07, 6.18, 10.37], [6.49, 6.36, 10.31], [0.73, 8.61, 10.85], [3.32, 8.62, 10.86], [0.08, 2.63, 11.84], [3.99, 2.6, 11.88], [3.24, 4.85, 12.24], [0.86, 5.07, 12.25], [6.49, 9.43, 12.98], [4.1, 9.46, 13.2], [3.3, 1.18, 13.54], [1.01, 1.09, 13.64], [4.26, 5.82, 14.19], [0.06, 5.74, 14.29], [0.86, 7.86, 14.64], [3.24, 7.9, 14.85], [4.1, 1.85, 15.58], [6.49, 2.06, 15.59], [0.74, 4.32, 15.95], [3.33, 4.29, 16.0], [0.08, 8.65, 16.98], [3.99, 8.61, 17.02], [3.24, 0.46, 17.39], [0.86, 0.68, 17.39], [6.49, 5.03, 18.13], [4.1, 5.07, 18.34], [3.3, 7.2, 18.68], [1.01, 7.11, 18.78], [4.26, 1.43, 19.34], [0.06, 1.35, 19.43], [0.86, 3.47, 19.78], [3.24, 3.51, 19.99], [4.1, 7.87, 20.73], [6.49, 8.08, 20.73], [0.74, 10.34, 21.1], [3.33, 10.3, 21.14], [0.08, 4.26, 22.12], [3.99, 4.22, 22.16], [3.24, 6.48, 22.53], [0.86, 6.7, 22.53], [6.49, 0.64, 23.27], [4.1, 0.68, 23.48], [3.3, 2.8, 23.82], [1.01, 2.72, 23.92], [4.26, 7.45, 24.48], [0.06, 7.37, 24.58], [0.86, 9.49, 24.92], [3.24, 9.53, 25.13], [4.1, 3.47, 25.87], [6.49, 3.69, 25.87], [0.73, 5.93, 26.25], [3.31, 5.9, 26.28], [0.14, 10.38, 27.21], [4.06, 10.18, 27.36], [3.04, 1.85, 27.24], [0.81, 2.32, 27.63], [6.22, 6.91, 28.12], [3.98, 6.63, 28.76], [3.2, 8.79, 28.97], [0.94, 8.73, 29.0], [1.98, 3.55, 31.26], [4.6, 3.84, 31.25], [0.04, 6.31, 31.32], [3.69, 6.08, 31.12], [3.53, 9.71, 31.22], [1.83, 7.93, 31.23], [0.15, 0.66, 31.37], [6.36, 2.72, 29.83], [1.78, 3.56, 44.59], [3.41, 2.72, 42.48], [1.78, 1.87, 41.26], [1.78, 3.62, 40.03], [3.4, 2.8, 37.87], [1.77, 3.62, 35.67], [1.75, 1.84, 34.44], [3.41, 2.72, 33.3], [0.16, 6.16, 44.59], [1.78, 5.32, 42.48], [0.16, 4.47, 41.26], [0.16, 6.22, 40.03], [1.78, 5.4, 37.87], [0.17, 6.2, 35.71], [0.18, 4.46, 34.43], [1.78, 5.36, 33.16], [5.03, 3.56, 44.59], [0.16, 2.72, 42.48], [5.03, 1.87, 41.26], [5.03, 3.62, 40.03], [0.16, 2.8, 37.87], [5.05, 3.61, 35.67], [5.05, 1.84, 34.46], [0.17, 2.69, 33.19], [3.41, 6.16, 44.59], [5.03, 5.32, 42.48], [3.41, 4.47, 41.26], [3.41, 6.22, 40.03], [5.03, 5.4, 37.87], [3.39, 6.2, 35.7], [3.39, 4.46, 34.47], [5.04, 5.34, 33.29], [1.78, 8.77, 44.59], [3.41, 7.92, 42.48], [1.78, 7.07, 41.26], [1.78, 8.83, 40.03], [3.4, 8.0, 37.87], [1.78, 8.83, 35.72], [1.79, 7.08, 34.49], [3.42, 7.95, 33.3], [0.16, 0.96, 44.59], [1.78, 0.11, 42.48], [0.16, 9.68, 41.26], [0.16, 1.02, 40.03], [1.78, 0.2, 37.87], [0.16, 1.03, 35.7], [0.16, 9.69, 34.51], [1.81, 0.05, 33.25], [5.03, 8.77, 44.59], [0.16, 7.92, 42.48], [5.03, 7.07, 41.26], [5.03, 8.83, 40.03], [0.16, 8.0, 37.87], [5.03, 8.83, 35.74], [5.01, 7.08, 34.54], [0.14, 7.89, 33.37], [3.41, 0.96, 44.59], [5.03, 0.11, 42.48], [3.41, 9.68, 41.26], [3.41, 1.02, 40.03], [5.03, 0.2, 37.87], [3.4, 1.03, 35.7], [3.41, 9.66, 34.57], [5.02, 0.06, 33.28]], "relaxed_positions_A": [[6.12, 7.32, 7.64], [3.87, 6.82, 6.61], [3.12, 8.77, 7.67], [0.9, 9.46, 7.18], [6.1, 3.32, 8.57], [3.95, 3.35, 7.76], [3.26, 5.42, 8.31], [0.95, 5.29, 8.36], [4.3, 10.22, 9.09], [0.1, 10.11, 9.2], [0.98, 1.76, 9.61], [3.43, 2.02, 9.64], [4.07, 6.18, 10.37], [6.49, 6.36, 10.31], [0.73, 8.61, 10.85], [3.32, 8.62, 10.86], [0.08, 2.63, 11.84], [3.99, 2.6, 11.88], [3.24, 4.85, 12.24], [0.86, 5.07, 12.25], [6.49, 9.43, 12.98], [4.1, 9.46, 13.2], [3.3, 1.18, 13.54], [1.01, 1.09, 13.64], [4.26, 5.82, 14.19], [0.06, 5.74, 14.29], [0.86, 7.86, 14.64], [3.24, 7.9, 14.85], [4.1, 1.85, 15.58], [6.49, 2.06, 15.59], [0.74, 4.32, 15.95], [3.33, 4.29, 16.0], [0.08, 8.65, 16.98], [3.99, 8.61, 17.02], [3.24, 0.46, 17.39], [0.86, 0.68, 17.39], [6.49, 5.03, 18.13], [4.1, 5.07, 18.34], [3.3, 7.2, 18.68], [1.01, 7.11, 18.78], [4.26, 1.43, 19.34], [0.06, 1.35, 19.43], [0.86, 3.47, 19.78], [3.24, 3.51, 19.99], [4.1, 7.87, 20.73], [6.49, 8.08, 20.73], [0.74, 10.34, 21.1], [3.33, 10.3, 21.14], [0.08, 4.26, 22.12], [3.99, 4.22, 22.16], [3.24, 6.48, 22.53], [0.86, 6.7, 22.53], [6.49, 0.64, 23.27], [4.1, 0.68, 23.48], [3.3, 2.8, 23.82], [1.01, 2.72, 23.92], [4.26, 7.45, 24.48], [0.06, 7.37, 24.58], [0.86, 9.49, 24.92], [3.24, 9.53, 25.13], [4.1, 3.47, 25.87], [6.49, 3.69, 25.87], [0.74, 5.92, 26.23], [3.33, 5.91, 26.33], [0.14, 10.37, 27.23], [4.07, 10.12, 27.36], [3.06, 1.78, 27.19], [0.85, 2.32, 27.6], [6.23, 6.9, 28.13], [4.0, 6.57, 28.78], [3.22, 8.74, 29.02], [0.95, 8.72, 29.0], [1.93, 3.59, 31.31], [4.73, 3.79, 31.33], [-0.0, 6.35, 31.35], [3.59, 6.03, 31.19], [3.48, 9.83, 31.2], [1.82, 7.96, 31.28], [0.14, 0.67, 31.4], [6.43, 2.72, 29.82], [1.77, 3.58, 44.64], [3.39, 2.73, 42.53], [1.77, 1.88, 41.31], [1.77, 3.64, 40.08], [3.39, 2.81, 37.92], [1.74, 3.62, 35.71], [1.73, 1.86, 34.47], [3.39, 2.74, 33.33], [0.14, 6.18, 44.64], [1.77, 5.34, 42.53], [0.14, 4.49, 41.31], [0.14, 6.24, 40.08], [1.76, 5.42, 37.92], [0.15, 6.23, 35.78], [0.16, 4.48, 34.49], [1.75, 5.37, 33.24], [5.02, 3.58, 44.64], [0.14, 2.73, 42.53], [5.01, 1.88, 41.31], [5.01, 3.64, 40.08], [0.14, 2.81, 37.92], [5.04, 3.61, 35.72], [5.02, 1.86, 34.47], [0.13, 2.73, 33.18], [3.39, 6.18, 44.64], [5.02, 5.34, 42.53], [3.39, 4.49, 41.31], [3.39, 6.24, 40.08], [5.01, 5.42, 37.92], [3.37, 6.21, 35.74], [3.38, 4.46, 34.5], [5.03, 5.35, 33.34], [1.77, 8.78, 44.64], [3.39, 7.94, 42.53], [1.77, 7.09, 41.31], [1.77, 8.84, 40.08], [3.39, 8.02, 37.92], [1.76, 8.85, 35.76], [1.77, 7.1, 34.54], [3.42, 7.97, 33.35], [0.14, 0.97, 44.64], [1.77, 0.13, 42.53], [0.14, 9.69, 41.31], [0.14, 1.03, 40.08], [1.76, 0.21, 37.92], [0.14, 1.05, 35.72], [0.14, 9.7, 34.52], [1.79, 0.07, 33.28], [5.02, 8.78, 44.64], [0.14, 7.94, 42.53], [5.01, 7.09, 41.31], [5.01, 8.84, 40.08], [0.14, 8.02, 37.92], [5.02, 8.86, 35.78], [5.01, 7.09, 34.58], [0.14, 7.91, 33.42], [3.39, 0.97, 44.64], [5.02, 0.13, 42.53], [3.39, 9.69, 41.31], [3.39, 1.03, 40.08], [5.01, 0.21, 37.92], [3.37, 1.03, 35.73], [3.39, 9.67, 34.6], [5.0, 0.08, 33.3]], "largest_force_eV_per_A": 0.079}, "notes_on_the_results": {"warnings": ["The joined cell has rearranged, moving an atom of Mg in Cu₂MgSiSe₄ by 3.9 Å, and another search could end elsewhere.", "The crystals have begun to react or mix, and the values include that. These atoms have lost at least half of their shortest bonds to their own crystal, and are bonded to the other: 1 Si of Cu₂MgSiSe₄ (from Se to Nb) and 1 Se of Cu₂MgSiSe₄ (from Cu to Nb)."]}, "run_times": ["structure search with the learned potential PET-MAD and D3 (144 atoms): 475 s on 16 vCPUs (AMD EPYC).", "r²SCAN+rVV10 potentials and edges of a bulk crystal in our DFT code (16 atoms): 14 s on 16 vCPUs (AMD EPYC).", "HSE06 band edges of a bulk crystal in our DFT code (16 atoms): 12 s on 16 vCPUs (Intel Xeon).", "r²SCAN+rVV10 relaxation of a slab in our DFT code, 3 runs (64 to 144 atoms): 75 to 889 s each on 16 vCPUs (AMD EPYC, Intel Xeon).", "r²SCAN+rVV10 single point of a slab in our DFT code (144 atoms): 341 s on 60 vCPUs (AMD EPYC).", "r²SCAN+rVV10 single point of a slab in our DFT code, 2 runs (64 to 80 atoms): 82 to 151 s each on 16 vCPUs (AMD EPYC, Intel Xeon)."]}